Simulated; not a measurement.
{"material": "Pm-3n V₃Sn(100) on P4₂/mnm MgTa₂O₆(101)", "family": "metals on semiconductors and insulators", "design": {"substrate": "MgTa2O6", "film": "V3Sn", "fit": 1}, "method": "One abrupt interface between two stoichiometric slabs in vacuum, at 0 K, with the film strained to the substrate. Indices are on the axes of each space group's standard setting. Each crystal was relaxed beforehand in r²SCAN+rVV10 in VASP. The learned potential PET-MAD ranked its faces and endings, and with D3 chose the arrangement, and but for magnetic metals and some other magnets set the film's thinning and inner displacements and each slab's far face, which DFT holds as they are. r²SCAN+rVV10 in our DFT code (PAW, 480 eV, dipole correction) relaxed up to 6 Å on each side of the interface, and the same atoms of each slab alone, for up to three pairs of endings. The values are those of the pair with the highest work of separation less the cost of its two cuts, which is the potential's less what the bare slabs gain in DFT. Band edges are those of the unstrained bulk crystals in HSE06, plus any spin–orbit shift from r²SCAN in VASP, lined up by the atoms' potentials in each slab's middle, and followed to the interface along any field there.", "check_against_measurements": {"summary": "The barriers were compared with published measurements on 249 pairs, whatever face was measured and with a pair's two barriers related by its measured gap, and were 0.45 eV off for electrons and 0.53 for holes (root mean square), with the largest misses on wide gaps. Their differences between two substrates under one metal beat predicting none, though for electrons only narrowly without the gaps of over 5 eV, but those between two metals on one substrate didn't: they were 0.44 eV off against 0.38, though 70% of those measured at 0.2 eV or more had the right sign. The works were compared with those of 62 pairs, mostly from liquid drops on ceramics or glass and then raised by 28% (the median by which the solid metals' calculated surface energies exceed their liquids' measured surface tensions), and were 0.76 J/m² too high on average, most of all on nitrides, SiC and diamond, and their differences were worse than predicting none (1.04 against 0.54 J/m²). The dipole is unchecked. Where two metals' barriers were calculated to differ by 0.65 eV or more, the measured difference was typically a third of that, so a ranking of metals is the calculation's, and may not hold in real contacts. The 25 electron barriers that were calculated at 0.6 eV or less, with 1.5 eV or more for holes, were 0.5 eV too low on average. About a fifth of the library was added after this comparison: most of its magnets, ordered alloys and semimetals, every crystal of over 24 atoms, and those with Pr, Nd or a noble gas. Eleven electron barriers with those metals, seven of them Cr's, were then 0.77 eV off, or 0.43 without Cr on BN, which was 2.2 eV too low. Three more were stopped unfinished.", "properties": {"electron barrier": {"bar": "missed, with an error in a change of substrate of 0.63 eV, against a bar of 0.40 and 1.31 for predicting no change", "least_change_taken_as_resolved": "0.65 eV"}, "hole barrier": {"bar": "missed, with an error in a change of substrate of 0.80 eV, against a bar of 0.40 and 1.71 for predicting no change", "least_change_taken_as_resolved": "0.8 eV"}}, "failed": {"a barrier's change between two metals on one substrate": "an error of 0.44 eV, against a bar of 0.40 and 0.38 for predicting no change", "work of separation": "an error in a change of 1.04 J/m², against a bar of 0.45 and 0.54 for predicting no change"}}, "known_limit": "Against measurements of liquid metals on crystals with a gap, this method's works of separation did worse than predicting no change. They are those of ideal, clean faces, and can be many times the measured ones, above all on diamond, SiC and nitrides.", "warnings": ["Nothing tests how far the two crystals would react in time, or whether this interface could be grown. Other faces, endings or oxygen contents can give very different values."], "caution": "Some of these results are doubtful; see the notes after them.", "substrate": {"formula": "MgTa2O6", "space_group": "P4_2/mnm", "lattice_lengths_A": [4.706, 4.706, 9.176], "face": "(101)", "cells_in_the_ending": 1, "outer_planes_before_relaxing": "MgO₂, Ta₂O₄ at 1.5 Å, Ta₂O₄ at 2.9 Å (the cut goes through a plane of Mg₂O₄, and leaves it partly filled, with MgO₂)", "on_the_relaxed_bare_face": "each element's outermost atom lies at a depth of 0.0 Å for O, 0.4 Å for Mg and 1.5 Å for Ta", "hse06_gap_eV": 4.44, "r2scan_rvv10_gap_without_spin_orbit_coupling_eV": 3.41, "spin_orbit_coupling_included": true, "bare_ionisation_energy_eV": 7.89, "bare_electron_affinity_eV": 3.45}, "film": {"formula": "V3Sn", "space_group": "Pm-3n", "lattice_lengths_A": [4.928, 4.928, 4.928], "face": "(100)", "cells_in_the_ending": 1, "outer_planes_before_relaxing": "V, V₂Sn at 1.2 Å, V at 2.5 Å", "on_the_relaxed_bare_face": "each element's outermost atom lies at a depth of 0.0 Å for V and 0.9 Å for Sn", "note": "The lattice lengths are the unstrained crystal's, and the bare levels the strained film's.", "bare_work_function_eV": 3.67}, "fit": "2 cells of V₃Sn(100) on 1 of MgTa₂O₆(101), with [010] along [010], in 48.5 Å² and 130 atoms; the film is strained by +4.6% and −4.5% in the plane and +0.5% along its normal", "values": {"electron_barrier_eV": 0.53, "hole_barrier_eV": 3.92, "work_of_separation_J_per_m2": 2.31, "shortest_distance_across_A": 1.89, "interface_dipole_eV": -0.31}, "standard_errors": {}, "definitions": {"electron_barrier_eV": "The substrate's conduction edge less the Fermi level.", "hole_barrier_eV": "The Fermi level less the substrate's valence edge.", "work_of_separation_J_per_m2": "The energy to part the interface into two relaxed slabs, with the film still strained.", "shortest_distance_across_A": "The shortest distance between an atom of the substrate and one of the film.", "interface_dipole_eV": "How far joining raises the film's levels against the substrate's, from where a common vacuum level puts them."}, "search": ["the learned potential PET-MAD, with D3's dispersion, relaxed 32 placings of 2 pairs of endings, and has a work of separation of 2.54 J/m² for this one", "MgTa₂O₆ ends, before relaxing and in one cell of its face, in MgO₂, Ta₂O₄ at 1.5 Å, Ta₂O₄ at 2.9 Å (the cut goes through a plane of Mg₂O₄, and leaves it partly filled, with MgO₂)", "V₃Sn ends, before relaxing and in one cell of its face, in V, V₂Sn at 1.2 Å, V at 2.5 Å"], "other_endings": ["in the same DFT with V₃Sn ending in V₂Sn, V at 1.2 Å, V₂Sn at 2.5 Å, which ranks 0.69 J/m² behind: electron barrier 0.42 eV, hole barrier 4.03 eV, dipole +0.65 eV and work of separation 1.62 J/m², with a bare work function of 4.51 eV for V₃Sn and V–O nearest across (its joined cell's furthest atom, of O, moved 2.63 Å; less sure, for a rearranged joined cell and the start of a reaction or of mixing)"], "bonding": "shortest distance across 1.89 Å (V–O, the film's atom first); contacts within 1.17 times their covalent radii and 0.7 Å of both atoms' shortest: V–O 16.5 per nm² at 1.89–2.17 Å, V–Ta 2.1 per nm² at 2.45 Å, Sn–Mg 2.1 per nm² at 3.22 Å", "structure": {"cell_A": [[4.706, 0.0, 0.0], [0.0, 10.312, 0.0], [0.0, 0.0, 46.08]], "symbols": "O Mg O O O Ta Ta O O O O Ta Ta O O O O Mg Mg O O O O Ta Ta O O O O Ta Ta O O O O Mg Mg O O O O Ta Ta O O O O Ta Ta O O O O Mg Mg O O O O Ta Ta O O O O Ta Ta O O O O Mg Mg O O O O Ta Ta O O O O Ta Ta O O O Mg O V V Sn V V V Sn V V V Sn V V V Sn V V V Sn V V V Sn V V V Sn V V V Sn V V V Sn V V V Sn V", "substrate_atoms": 90, "positions_from_the_learned_potential_A": [[4.17, 10.28, 6.75], [0.15, 1.8, 7.16], [1.29, 3.39, 6.94], [3.35, 2.4, 8.32], [3.88, 7.61, 8.1], [4.54, 9.39, 8.3], [2.14, 4.16, 8.37], [1.37, 5.85, 8.38], [1.13, 0.64, 8.5], [3.34, 10.02, 9.59], [3.77, 4.89, 9.3], [0.02, 6.63, 9.57], [2.4, 1.44, 9.71], [1.37, 3.18, 9.8], [1.0, 8.35, 9.66], [3.75, 2.05, 11.0], [3.34, 7.14, 10.94], [4.66, 3.93, 11.08], [2.32, 8.99, 11.07], [0.97, 5.75, 11.13], [1.41, 0.57, 11.2], [3.24, 4.54, 12.36], [3.81, 9.69, 12.36], [0.0, 1.16, 12.45], [2.35, 6.31, 12.45], [1.4, 8.03, 12.64], [0.95, 2.88, 12.64], [3.3, 1.85, 13.67], [3.76, 7.01, 13.67], [0.0, 8.73, 13.86], [2.35, 3.57, 13.86], [1.46, 5.35, 13.95], [0.9, 0.2, 13.95], [3.76, 4.16, 15.14], [3.3, 9.31, 15.14], [0.0, 6.02, 15.25], [2.35, 0.86, 15.25], [0.95, 7.88, 15.36], [1.4, 2.72, 15.36], [3.25, 6.68, 16.54], [3.81, 1.53, 16.54], [0.0, 3.3, 16.64], [2.35, 8.46, 16.64], [1.4, 10.18, 16.83], [0.95, 5.02, 16.83], [3.3, 4.0, 17.86], [3.76, 9.16, 17.86], [0.0, 0.57, 18.04], [2.35, 5.72, 18.04], [1.46, 7.5, 18.14], [0.9, 2.34, 18.14], [3.76, 6.3, 19.32], [3.3, 1.15, 19.32], [0.0, 8.16, 19.44], [2.35, 3.01, 19.44], [0.95, 10.03, 19.55], [1.4, 4.87, 19.55], [3.25, 8.83, 20.73], [3.81, 3.67, 20.73], [0.0, 5.45, 20.83], [2.35, 0.3, 20.83], [1.4, 2.01, 21.01], [0.95, 7.17, 21.01], [3.3, 6.15, 22.05], [3.76, 0.99, 22.05], [0.02, 2.7, 22.2], [2.34, 7.87, 22.15], [1.45, 9.62, 22.34], [0.89, 4.49, 22.35], [3.73, 8.51, 23.47], [3.34, 3.32, 23.52], [0.01, 0.03, 23.67], [2.34, 5.11, 23.61], [0.98, 1.85, 23.73], [1.4, 6.96, 23.72], [3.25, 0.58, 25.06], [3.61, 5.91, 24.99], [4.65, 7.54, 24.81], [2.44, 2.4, 24.98], [1.49, 4.12, 25.33], [1.0, 9.19, 25.23], [3.42, 8.37, 26.26], [3.9, 2.86, 26.28], [0.04, 4.58, 26.66], [2.2, 9.99, 26.53], [1.47, 1.54, 26.48], [0.67, 6.65, 26.55], [3.03, 5.02, 27.58], [2.56, 6.61, 26.59], [0.51, 9.9, 27.74], [1.8, 10.09, 38.89], [3.72, 10.1, 38.89], [2.76, 7.52, 39.33], [0.41, 7.52, 37.79], [2.76, 8.72, 36.66], [2.76, 6.32, 36.65], [0.4, 10.1, 36.58], [0.41, 7.52, 35.5], [1.63, 10.1, 34.16], [3.89, 10.1, 34.16], [2.76, 7.52, 34.16], [0.41, 7.49, 32.85], [2.74, 8.75, 31.72], [2.81, 6.25, 31.75], [0.38, 10.09, 31.73], [0.36, 7.53, 30.48], [1.61, 9.97, 29.38], [3.9, 10.07, 29.28], [2.7, 7.45, 29.3], [0.29, 8.02, 27.99], [1.8, 4.93, 38.89], [3.72, 4.94, 38.89], [2.76, 2.36, 39.33], [0.41, 2.37, 37.79], [2.76, 3.56, 36.66], [2.76, 1.16, 36.65], [0.4, 4.94, 36.58], [0.41, 2.36, 35.5], [1.63, 4.94, 34.16], [3.89, 4.94, 34.16], [2.76, 2.37, 34.16], [0.41, 2.35, 32.85], [2.8, 3.55, 31.66], [2.74, 1.09, 31.74], [0.46, 4.92, 31.68], [0.37, 2.36, 30.47], [1.49, 4.67, 29.06], [3.95, 4.71, 29.28], [2.7, 2.19, 29.2], [0.32, 2.23, 27.87]], "relaxed_positions_A": [[4.17, 10.28, 6.75], [0.15, 1.8, 7.16], [1.29, 3.39, 6.94], [3.35, 2.4, 8.32], [3.88, 7.61, 8.1], [4.54, 9.39, 8.3], [2.14, 4.16, 8.37], [1.37, 5.85, 8.38], [1.13, 0.64, 8.5], [3.34, 10.02, 9.59], [3.77, 4.89, 9.3], [0.02, 6.63, 9.57], [2.4, 1.44, 9.71], [1.37, 3.18, 9.8], [1.0, 8.35, 9.66], [3.75, 2.05, 11.0], [3.34, 7.14, 10.94], [4.66, 3.93, 11.08], [2.32, 8.99, 11.07], [0.97, 5.75, 11.13], [1.41, 0.57, 11.2], [3.24, 4.54, 12.36], [3.81, 9.69, 12.36], [0.0, 1.16, 12.45], [2.35, 6.31, 12.45], [1.4, 8.03, 12.64], [0.95, 2.88, 12.64], [3.3, 1.85, 13.67], [3.76, 7.01, 13.67], [0.0, 8.73, 13.86], [2.35, 3.57, 13.86], [1.46, 5.35, 13.95], [0.9, 0.2, 13.95], [3.76, 4.16, 15.14], [3.3, 9.31, 15.14], [0.0, 6.02, 15.25], [2.35, 0.86, 15.25], [0.95, 7.88, 15.36], [1.4, 2.72, 15.36], [3.25, 6.68, 16.54], [3.81, 1.53, 16.54], [0.0, 3.3, 16.64], [2.35, 8.46, 16.64], [1.4, 10.18, 16.83], [0.95, 5.02, 16.83], [3.3, 4.0, 17.86], [3.76, 9.16, 17.86], [0.0, 0.57, 18.04], [2.35, 5.72, 18.04], [1.46, 7.5, 18.14], [0.9, 2.34, 18.14], [3.76, 6.3, 19.32], [3.3, 1.15, 19.32], [0.0, 8.16, 19.44], [2.35, 3.01, 19.44], [0.95, 10.03, 19.55], [1.4, 4.87, 19.55], [3.25, 8.83, 20.73], [3.81, 3.67, 20.73], [0.0, 5.45, 20.83], [2.35, 0.3, 20.83], [1.4, 2.01, 21.01], [0.95, 7.17, 21.01], [3.3, 6.15, 22.05], [3.76, 0.99, 22.05], [-0.02, 2.72, 22.3], [2.35, 7.88, 22.17], [1.45, 9.63, 22.33], [0.89, 4.5, 22.32], [3.76, 8.5, 23.43], [3.31, 3.24, 23.56], [-0.04, 0.07, 23.72], [2.42, 5.07, 23.52], [0.96, 1.91, 23.81], [1.47, 6.97, 23.74], [3.22, 0.6, 25.1], [3.75, 5.85, 24.89], [4.69, 7.52, 24.8], [2.28, 2.52, 25.23], [1.55, 4.36, 25.21], [0.89, 9.25, 25.2], [3.25, 8.22, 26.13], [3.86, 2.91, 26.28], [0.17, 4.55, 26.68], [2.27, 9.86, 26.41], [1.4, 1.38, 26.56], [0.73, 6.71, 26.54], [3.21, 5.09, 27.66], [2.59, 6.37, 26.38], [0.74, 9.45, 27.79], [2.04, 10.04, 39.0], [3.96, 10.04, 39.01], [3.01, 7.46, 39.44], [0.65, 7.47, 37.9], [3.0, 8.67, 36.77], [3.0, 6.27, 36.77], [0.65, 10.05, 36.7], [0.65, 7.47, 35.62], [1.87, 10.05, 34.27], [4.14, 10.05, 34.27], [3.01, 7.47, 34.27], [0.65, 7.31, 32.96], [3.0, 8.63, 31.78], [3.03, 6.08, 31.96], [0.64, 9.97, 31.82], [0.63, 7.41, 30.67], [1.87, 9.74, 29.4], [4.15, 9.75, 29.34], [2.97, 7.2, 29.47], [0.61, 7.6, 28.3], [2.04, 4.88, 39.0], [3.96, 4.89, 39.01], [3.01, 2.31, 39.44], [0.65, 2.32, 37.9], [3.0, 3.51, 36.77], [3.0, 1.11, 36.77], [0.65, 4.89, 36.7], [0.65, 2.31, 35.62], [1.87, 4.89, 34.27], [4.14, 4.89, 34.27], [3.01, 2.31, 34.27], [0.65, 2.2, 32.92], [3.03, 3.41, 31.7], [3.0, 0.99, 31.88], [0.69, 4.76, 31.77], [0.64, 2.23, 30.55], [1.8, 4.55, 29.17], [4.22, 4.58, 29.32], [2.98, 2.0, 29.25], [0.55, 2.45, 27.87]], "largest_force_eV_per_A": 0.073}, "notes_on_the_results": {"warnings": ["MgTa₂O₆'s bare levels, and so the dipole, are those of its partly filled plane, and may be far from a real surface's. So may the line-up, where the crystals hardly bond.", "The joined cell has rearranged, moving an atom of Mg in MgTa₂O₆ by 1.7 Å, and another search could end elsewhere.", "The crystals have begun to react or mix, and the values include that. These atoms have lost at least half of their shortest bonds to their own crystal, and are bonded to the other: 1 O of MgTa₂O₆ (from Mg to V)."]}, "run_times": ["structure search with the learned potential PET-MAD and D3 (130 atoms): 518 s on 16 vCPUs (AMD EPYC).", "r²SCAN+rVV10 potentials and edges of a bulk crystal in our DFT code (18 atoms): 7 s on 16 vCPUs (AMD EPYC).", "HSE06 band edges of a bulk crystal in our DFT code (18 atoms): 15 s on 16 vCPUs (Intel Xeon).", "r²SCAN+rVV10 relaxation of a slab in our DFT code, 5 runs (40 to 130 atoms): 60 to 898 s each on 16 vCPUs (AMD EPYC, Intel Xeon).", "r²SCAN+rVV10 single point of a slab in our DFT code, 4 runs (40 to 130 atoms): 53 to 336 s each on 16 vCPUs (AMD EPYC).", "r²SCAN+rVV10 single point of a slab in our DFT code (130 atoms): 273 s on 60 vCPUs (Intel Xeon)."]}